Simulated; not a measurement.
{"subject": "Diffusion of N along the Σ13 (320)[001] symmetric tilt boundary of Cu (fcc)", "series": ["Solutes and the host's own atoms diffusing along the Σ13 (320)[001] symmetric tilt boundary of Cu (fcc), in which the moving element changes", "Diffusion of N along grain boundaries of Cu (fcc), in which the boundary changes", "Diffusion of N along the Σ13 (320)[001] symmetric tilt boundary of metals, in which the host changes"], "method": "Plane-wave PAW r²SCAN, at a cutoff of 510 eV, with no spin–orbit coupling, zero-point energy, tunnelling or entropy. The periodic cell has 150 sites and one defect, 8.4 Å from its images. Its size is fixed, as are the atoms at its second boundary, 12.6 Å away. The perfect crystal's cell has 108 sites, and meshes that are about as dense. A learned potential proposed the defect's forms and the hops between them, some of several atoms at once, within about 4.5 Å of the boundary. An optimiser of ours then relaxed on r²SCAN's forces the forms that might be lowest, and the forms and saddles of the lowest routes, aiming at 0.03 eV/Å, on 6 k-points and with a Gaussian smearing of 0.25 eV. Those runs had no spin. Hops in which atoms pass from site to site in a ring round the cell were left out. Each relaxed hop was traced from end to end, in steps that move no atom by more than about 1 Å, so a short one may have no points but its ends and its top. No frequencies were calculated. Each energy is a single point on 35 k-points, with a search for lower electronic states, extrapolated from a smearing of 0.15 eV. There the program solves a few k-points and interpolates to the rest, and the search's trials take a coarser mesh. The other methods are such single points on r²SCAN's deciding structures, on 35 k-points, scaled to their own volume of Cu: PBEsol (480 eV, lengths × 0.9964) and RPBE (480 eV, lengths × 1.0269). Lengths, charges and moments are r²SCAN's. A route is a chain of hops that carries N on without end, at least partly along the named direction, and its migration barrier is its highest point over that defect's lowest form. Each activation energy counts from the lowest state in its own cell, so where the boundary binds the mover it can have a higher one than the crystal and still carry more. An activation energy adds the cost of forming that defect from the lowest state of N in the same cell, with the host's atoms taken from or given to the perfect crystal. N was made to travel only as an interstitial.", "known_errors": "In random cases without a gap, a second search, twice as hard and on another potential, changed the easiest direction's value by 0.03 eV on average (2% of the mean value), and by over 0.1 eV in 4 of 32, and the other direction's by 0.02 eV on average (1% of the mean value), and by over 0.1 eV in 3 of 32. In tests, mostly of metals' grain boundaries, a new search in a cell of about twice the area changed the easiest direction's value by 0.15 eV on average (8% of the mean value), and by over 0.1 eV in 7 of 12, and the other direction's by 0.13 eV on average (6% of the mean value), and by over 0.1 eV in 3 of 11. One ordered boundary or interface at 0 K isn't a real one, which is more disordered and has many routes.", "lab_check": "This sort missed its lab check, of activation energies in metals. Differences between guests in one metal were off by 0.41 eV, or 148% of their measured size. Differences between metals' self-diffusion were off by 0.50 eV, or 54% of their measured size. Most guests' measurements are of the triple product, which includes segregation, and were compared with the route's top over the guest in the perfect crystal. The median of three of our higher-energy boundaries stood for a polycrystal. Each was taken in its easiest direction, though a real polycrystal needs the harder ones too.", "clean_boundary": {"method": "r²SCAN", "crystal": "fcc", "sigma": 13, "disorientation_deg": 22.62, "energy_J_m2": 0.842, "excess_volume_A": 0.23, "work_of_separation_J_m2": 3.01, "roomiest_hole_radius_A": 1.97, "roomiest_hole_radius_in_the_bulk_A": 1.79, "repeat_in_coincidence_cells": 1, "found_by": "A search of 3,648 trials on interatomic potentials, ranked by the learned PET-MAD, varied the grains' slide, the boundary's number of atoms and its repeat, at the crystal's composition. r²SCAN relaxed the lowest candidates, and this is the lowest of those that ended soundly, or the simplest that ties with it. Another form lies within 3% of its energy."}, "in_the_perfect_crystal": [{"defect": "N on a site", "searched": {"PET-MAD": {"starts": 5, "forms": 1}, "r²SCAN": {"forms": 1}}, "forms": [{"form": "A", "N": {"neighbours_A": {"Cu": [1.88, 1.89, 1.89, 1.89, 1.98]}, "next_atom_beyond_those_A": 3.03, "Voronoi_volume_A3": 9.6, "from_the_nearest_Cu_site_A": 1.63, "Bader_charge_e": -1.16}, "over_the_lowest_form_eV": {"r²SCAN": 0.0}}], "lowest_form_over_the_lowest_state_of_N_here_eV": {"r²SCAN": 0.8, "PBEsol": 0.87, "RPBE": 0.69}}, {"defect": "N as an interstitial", "searched": {"PET-MAD": {"starts": 23, "forms": 2, "paths": 8}, "r²SCAN": {"forms": 2, "paths": 1, "further_tops_looked_at": 3}}, "forms": [{"form": "A", "N": {"neighbours_A": {"Cu": [1.91, 1.91, 1.91, 1.91, 1.91, 1.92]}, "next_atom_beyond_those_A": 3.14, "Voronoi_volume_A3": 7.0, "Bader_charge_e": -1.26}, "over_the_lowest_form_eV": {"r²SCAN": 0.0}}, {"form": "B", "N": {"neighbours_A": {"Cu": [1.81, 1.81, 1.81, 1.82]}, "next_atom_beyond_those_A": 2.98, "Voronoi_volume_A3": 8.7, "Bader_charge_e": -1.09}, "over_the_lowest_form_eV": {"r²SCAN": 1.08}}], "lowest_form_over_the_lowest_state_of_N_here_eV": {"r²SCAN": 0.0, "PBEsol": 0.0, "RPBE": 0.0}, "main_hops": [{"hop": 1, "between_forms": ["A", "B"], "atoms_that_move_A": [["N", 1.55]], "N_at_the_top": {"neighbours_A": {"Cu": [1.81, 1.81, 1.81, 1.82]}, "next_atom_beyond_those_A": 2.98, "Voronoi_volume_A3": 8.7, "Bader_charge_e": -1.09}, "top": "Its higher end, as no barrier was found between the two.", "top_over_its_two_ends_eV": {"r²SCAN": [1.08, 0.0]}, "top_over_the_lowest_form_eV": {"r²SCAN": 1.08}}], "lowest_route_in_any_direction": {"hops_in_a_repeat": 2, "repeat_A": 2.53, "highest_hop": 1, "migration_barrier_eV": {"r²SCAN": 1.08, "PBEsol": 1.08, "RPBE": 0.86}}}], "at_the_boundary": [{"defect": "N on a site", "searched": {"PET-MAD": {"starts": 26, "forms": 9}, "r²SCAN": {"forms": 1}}, "forms": [{"form": "A", "N": {"height_A": 1.28, "neighbours_A": {"Cu": [1.98, 2.01, 2.03, 2.04, 2.09, 2.13]}, "next_atom_beyond_those_A": 2.71, "Voronoi_volume_A3": 8.6, "from_the_nearest_Cu_site_A": 0.63, "Bader_charge_e": -1.17}, "over_the_lowest_form_eV": {"r²SCAN": 0.0}}], "lowest_form_over_the_lowest_state_of_N_here_eV": {"r²SCAN": 0.46, "PBEsol": 0.41, "RPBE": 0.39}}, {"defect": "N as an interstitial", "searched": {"PET-MAD": {"starts": 72, "forms": 16, "paths": 121}, "r²SCAN": {"forms": 6, "paths": 7, "further_tops_looked_at": 2}}, "forms": [{"form": "A", "N": {"height_A": 0.0, "neighbours_A": {"Cu": [1.95, 1.96, 2.0, 2.0, 2.0, 2.0]}, "next_atom_beyond_those_A": 3.22, "Voronoi_volume_A3": 8.2, "Bader_charge_e": -1.22}, "over_the_lowest_form_eV": {"r²SCAN": 0.0}}, {"form": "B", "N": {"height_A": 0.0, "neighbours_A": {"Cu": [1.94, 1.95, 1.95, 1.96, 1.96]}, "next_atom_beyond_those_A": 2.44, "Voronoi_volume_A3": 8.6, "Bader_charge_e": -1.16}, "over_the_lowest_form_eV": {"r²SCAN": 0.24}}, {"form": "C", "N": {"height_A": 1.41, "neighbours_A": {"Cu": [1.89, 1.9, 1.92, 1.92, 1.92]}, "next_atom_beyond_those_A": 2.43, "Voronoi_volume_A3": 8.0, "Bader_charge_e": -1.21}, "over_the_lowest_form_eV": {"r²SCAN": 0.3}}, {"form": "D", "N": {"height_A": 1.17, "neighbours_A": {"Cu": [1.92, 1.92, 1.92, 1.93, 1.95, 2.06]}, "next_atom_beyond_those_A": 3.01, "Voronoi_volume_A3": 7.5, "Bader_charge_e": -1.24}, "over_the_lowest_form_eV": {"r²SCAN": 0.47}}, {"form": "E", "N": {"height_A": 0.0, "neighbours_A": {"Cu": [1.89, 1.89, 1.9, 1.9, 1.91, 1.91]}, "next_atom_beyond_those_A": 3.08, "Voronoi_volume_A3": 6.9, "Bader_charge_e": -1.27}, "over_the_lowest_form_eV": {"r²SCAN": 0.7}}, {"form": "F", "N": {"height_A": 2.34, "neighbours_A": {"Cu": [1.89, 1.9, 1.91, 1.91, 1.93, 1.97]}, "next_atom_beyond_those_A": 3.0, "Voronoi_volume_A3": 7.1, "Bader_charge_e": -1.24}, "over_the_lowest_form_eV": {"r²SCAN": 0.92}}], "lowest_form_over_the_lowest_state_of_N_here_eV": {"r²SCAN": 0.0, "PBEsol": 0.0, "RPBE": 0.0}, "main_hops": [{"hop": 1, "between_forms": ["B", "B"], "atoms_that_move_A": [["N", 1.41]], "N_at_the_top": {"height_A": 0.0, "neighbours_A": {"Cu": [2.01, 2.01, 2.06, 2.06, 2.06]}, "next_atom_beyond_those_A": 2.37, "Voronoi_volume_A3": 8.5, "Bader_charge_e": -1.17}, "top_over_its_two_ends_eV": {"r²SCAN": [0.13, 0.13]}, "top_over_the_lowest_form_eV": {"r²SCAN": 0.36}}, {"hop": 2, "between_forms": ["B", "C"], "atoms_that_move_A": [["N", 2.94]], "N_at_the_top": {"height_A": 0.38, "neighbours_A": {"Cu": [1.83, 1.85, 1.92, 1.92]}, "next_atom_beyond_those_A": 2.37, "Voronoi_volume_A3": 9.1, "Bader_charge_e": -1.14}, "top_over_its_two_ends_eV": {"r²SCAN": [0.45, 0.39]}, "top_over_the_lowest_form_eV": {"r²SCAN": 0.68}}, {"hop": 3, "between_forms": ["C", "D"], "atoms_that_move_A": [["N", 2.11]], "N_at_the_top": {"height_A": 1.21, "neighbours_A": {"Cu": [1.84, 1.86, 1.98, 1.99]}, "next_atom_beyond_those_A": 2.29, "Voronoi_volume_A3": 8.2, "Bader_charge_e": -1.19}, "top_over_its_two_ends_eV": {"r²SCAN": [0.46, 0.29]}, "top_over_the_lowest_form_eV": {"r²SCAN": 0.76}}, {"hop": 4, "between_forms": ["B", "E"], "atoms_that_move_A": [["N", 2.5]], "N_at_the_top": {"height_A": 0.81, "neighbours_A": {"Cu": [1.85, 1.86, 1.93, 2.0, 2.01]}, "next_atom_beyond_those_A": 2.46, "Voronoi_volume_A3": 8.5, "Bader_charge_e": -1.16}, "top_over_its_two_ends_eV": {"r²SCAN": [1.03, 0.57]}, "top_over_the_lowest_form_eV": {"r²SCAN": 1.27}}, {"hop": 5, "between_forms": ["F", "E"], "atoms_that_move_A": [["N", 2.35]], "N_at_the_top": {"height_A": 1.48, "neighbours_A": {"Cu": [1.85, 1.85, 1.99, 1.99, 2.23, 2.24]}, "next_atom_beyond_those_A": 2.59, "Voronoi_volume_A3": 7.9, "Bader_charge_e": -1.18}, "top_over_its_two_ends_eV": {"r²SCAN": [0.41, 0.62]}, "top_over_the_lowest_form_eV": {"r²SCAN": 1.32}}, {"hop": 6, "between_forms": ["F", "D"], "atoms_that_move_A": [["N", 2.65]], "N_at_the_top": {"height_A": 1.98, "neighbours_A": {"Cu": [1.84, 1.85, 1.97, 2.01, 2.17, 2.26]}, "next_atom_beyond_those_A": 2.45, "Voronoi_volume_A3": 7.9, "Bader_charge_e": -1.18}, "top_over_its_two_ends_eV": {"r²SCAN": [0.41, 0.85]}, "top_over_the_lowest_form_eV": {"r²SCAN": 1.32}}], "lowest_route_along_[001]": {"hops_in_a_repeat": 3, "repeat_A": {"[001]": 3.58, "[2-30]": 0.0}, "highest_hop": 2, "migration_barrier_eV": {"r²SCAN": 0.68, "PBEsol": 0.7, "RPBE": 0.53}}, "lowest_route_along_[2-30]": {"hops_in_a_repeat": 5, "repeat_A": {"[001]": 1.79, "[2-30]": 6.45}, "highest_hop": 6, "migration_barrier_eV": {"r²SCAN": 1.32, "PBEsol": 1.34, "RPBE": 1.13}}}], "result": {"in the perfect crystal": {"carried_in_r²SCAN_by": "N as an interstitial", "activation_energy_eV": {"r²SCAN": 1.08, "PBEsol": 1.08, "RPBE": 0.86}}, "along [001]": {"carried_in_r²SCAN_by": "N as an interstitial", "activation_energy_eV": {"r²SCAN": 0.68, "PBEsol": 0.7, "RPBE": 0.53}}, "along [2-30]": {"carried_in_r²SCAN_by": "N as an interstitial", "activation_energy_eV": {"r²SCAN": 1.32, "PBEsol": 1.34, "RPBE": 1.13}}, "segregation_energy_eV_negative_if_bound": {"r²SCAN": -0.78, "PBEsol": -0.79, "RPBE": -0.59}, "easiest_top_over_the_lowest_state_in_the_perfect_crystal_eV": {"r²SCAN": -0.1, "PBEsol": -0.09, "RPBE": -0.06}, "easiest_direction_less_the_perfect_crystal_eV": {"r²SCAN": -0.4, "PBEsol": -0.39, "RPBE": -0.33}, "agreement": "The methods agree on the sign. In r²SCAN, PBEsol and RPBE the activation energy is lower along the boundary. They span 0.07 eV, or 18% of the largest.", "with_the_segregation_energy_counted": {"about": "That difference plus the segregation energy is the change in the activation energy of the flux of N, while it's dilute and in equilibrium with the perfect crystal. A strongly bound one soon fills its sites, and then gains less.", "easiest_direction_less_the_perfect_crystal_eV": {"r²SCAN": -1.18, "PBEsol": -1.17, "RPBE": -0.92}, "agreement": "The methods agree on the sign. In r²SCAN, PBEsol and RPBE that flux has a lower activation energy along the boundary. They span 0.26 eV, or 22% of the largest."}, "log10_rates": {"about": "The common logarithm of (kT/h) exp(−E/kT), per second, with that activation energy as E. The prefactor is assumed, and entropies and correlation are left out, so it may be off by a few powers of ten.", "at_100_C": {"easiest direction": {"r²SCAN": 3.7, "PBEsol": 3.4, "RPBE": 5.7, "spread": 2.3}, "perfect crystal": {"r²SCAN": -1.7, "PBEsol": -1.7, "RPBE": 1.3, "spread": 3.0}}, "at_400_C": {"easiest direction": {"r²SCAN": 8.1, "PBEsol": 7.9, "RPBE": 9.2, "spread": 1.3}, "perfect crystal": {"r²SCAN": 5.1, "PBEsol": 5.1, "RPBE": 6.7, "spread": 1.6}}}}, "structures": {"of": "N as an interstitial, at the boundary, relaxed in r²SCAN", "cell_A": [[5.3635, 6.4461, 0.0], [-5.3635, 6.4461, 0.0], [0.0, 0.0, 25.2424]], "boundary_at_z_A": 12.62, "symbols": "Cu Cu Cu Cu Cu Cu Cu Cu Cu Cu Cu Cu Cu Cu Cu Cu Cu Cu Cu Cu Cu Cu Cu Cu Cu Cu Cu Cu Cu Cu Cu Cu Cu Cu Cu Cu Cu Cu Cu Cu Cu Cu Cu Cu Cu Cu Cu Cu Cu Cu Cu Cu Cu Cu Cu Cu Cu Cu Cu Cu Cu Cu Cu Cu Cu Cu Cu Cu Cu Cu Cu Cu Cu Cu Cu Cu Cu Cu Cu Cu Cu Cu Cu Cu Cu Cu Cu Cu Cu Cu Cu Cu Cu Cu Cu Cu Cu Cu Cu Cu Cu Cu Cu Cu Cu Cu Cu Cu Cu Cu Cu Cu Cu Cu Cu Cu Cu Cu Cu Cu Cu Cu Cu Cu Cu Cu Cu Cu Cu Cu Cu Cu Cu Cu Cu Cu Cu Cu Cu Cu Cu Cu Cu Cu Cu Cu Cu Cu Cu Cu N", "lowest_form_A": [[-0.0, 8.95, 0.0], [1.79, 12.72, 0.0], [-0.0, 11.37, 1.13], [1.79, 7.45, 1.27], [1.79, 9.88, 1.74], [1.79, 9.88, 23.51], [1.79, 7.45, 23.97], [-0.0, 11.37, 24.11], [1.79, 2.5, 0.0], [3.58, 6.27, 0.0], [1.79, 4.93, 1.13], [3.58, 1.01, 1.27], [3.58, 3.43, 1.74], [3.58, 3.43, 23.51], [3.58, 1.01, 23.97], [1.79, 4.93, 24.11], [3.58, 8.95, 0.0], [5.36, 12.72, 0.0], [3.58, 11.37, 1.13], [5.36, 7.45, 1.27], [5.36, 9.88, 1.74], [5.36, 9.88, 23.51], [5.36, 7.45, 23.97], [3.58, 11.37, 24.11], [1.79, 12.4, 2.45], [0.0, 8.45, 2.71], [-0.0, 10.87, 3.43], [1.79, 6.96, 3.81], [1.79, 9.4, 4.28], [1.79, 11.89, 4.88], [0.0, 7.94, 5.25], [0.0, 10.39, 5.85], [-1.79, 6.44, 6.3], [1.79, 8.92, 6.75], [1.79, 11.38, 7.34], [-0.0, 7.43, 7.72], [0.0, 9.9, 8.32], [0.0, 12.36, 8.79], [1.79, 8.44, 9.17], [1.79, 10.87, 9.87], [0.0, 6.91, 10.15], [0.02, 9.44, 10.85], [0.02, 11.86, 11.34], [1.79, 7.94, 11.48], [-0.01, 6.61, 12.62], [1.79, 10.35, 12.62], [1.79, 7.94, 13.76], [0.02, 11.86, 13.9], [0.02, 9.44, 14.39], [0.0, 6.91, 15.09], [1.79, 10.87, 15.37], [1.79, 8.44, 16.08], [0.0, 12.36, 16.45], [0.0, 9.9, 16.93], [-0.0, 7.43, 17.52], [1.79, 11.38, 17.9], [1.79, 8.92, 18.49], [-1.79, 6.44, 18.94], [0.0, 10.39, 19.39], [0.0, 7.94, 19.99], [1.79, 11.89, 20.37], [1.79, 9.4, 20.97], [1.79, 6.96, 21.43], [0.0, 10.87, 21.81], [0.0, 8.45, 22.53], [1.79, 12.4, 22.8], [3.58, 5.95, 2.45], [1.79, 2.0, 2.71], [1.79, 4.43, 3.44], [3.58, 0.51, 3.81], [3.58, 2.96, 4.28], [3.58, 5.44, 4.88], [1.79, 1.49, 5.25], [1.79, 3.95, 5.85], [0.0, -0.01, 6.3], [3.57, 2.48, 6.75], [3.58, 4.93, 7.34], [1.79, 0.98, 7.72], [1.79, 3.46, 8.33], [1.79, 5.91, 8.79], [3.58, 2.0, 9.17], [3.6, 4.42, 9.86], [1.79, 0.48, 10.16], [1.79, 2.97, 10.87], [1.79, 5.45, 11.31], [3.6, 1.47, 11.48], [1.79, 0.17, 12.62], [3.74, 3.89, 12.62], [3.6, 1.47, 13.77], [1.79, 5.45, 13.93], [1.79, 2.97, 14.37], [1.79, 0.48, 15.08], [3.6, 4.42, 15.38], [3.58, 2.0, 16.07], [1.79, 5.91, 16.45], [1.79, 3.46, 16.91], [1.79, 0.98, 17.52], [3.58, 4.93, 17.9], [3.58, 2.48, 18.49], [0.0, -0.01, 18.94], [1.79, 3.95, 19.39], [1.79, 1.49, 19.99], [3.58, 5.44, 20.36], [3.58, 2.96, 20.97], [3.58, 0.51, 21.43], [1.79, 4.43, 21.8], [1.79, 2.0, 22.53], [3.58, 5.95, 22.79], [5.36, 12.4, 2.45], [3.58, 8.45, 2.71], [3.58, 10.87, 3.44], [5.36, 6.96, 3.81], [5.36, 9.4, 4.28], [5.36, 11.89, 4.88], [3.57, 7.94, 5.25], [3.58, 10.39, 5.85], [1.79, 6.43, 6.3], [5.36, 8.92, 6.75], [5.36, 11.38, 7.34], [3.58, 7.43, 7.72], [3.57, 9.9, 8.32], [3.57, 12.36, 8.79], [5.36, 8.44, 9.17], [5.34, 10.87, 9.86], [3.57, 6.91, 10.15], [3.55, 9.44, 10.85], [3.55, 11.86, 11.34], [5.34, 7.91, 11.48], [3.59, 6.62, 12.62], [5.2, 10.33, 12.62], [5.34, 7.92, 13.77], [3.55, 11.86, 13.9], [3.55, 9.44, 14.39], [3.57, 6.91, 15.09], [5.34, 10.87, 15.38], [5.36, 8.44, 16.07], [3.57, 12.36, 16.45], [3.57, 9.9, 16.93], [3.58, 7.43, 17.52], [5.36, 11.38, 17.9], [5.37, 8.92, 18.49], [1.79, 6.43, 18.94], [3.58, 10.39, 19.39], [3.58, 7.94, 19.99], [5.36, 11.89, 20.36], [5.36, 9.4, 20.97], [5.36, 6.96, 21.43], [3.58, 10.87, 21.81], [3.58, 8.45, 22.53], [5.36, 12.4, 22.8], [1.79, 3.95, 12.62]], "top_of_the_easiest_route_A": [[0.0, 8.95, 0.0], [1.79, 12.72, 0.0], [0.0, 11.37, 1.13], [1.79, 7.45, 1.27], [1.79, 9.88, 1.74], [1.79, 9.88, 23.51], [1.79, 7.45, 23.97], [0.0, 11.37, 24.11], [1.79, 2.5, 0.0], [3.58, 6.27, 0.0], [1.79, 4.93, 1.13], [3.58, 1.01, 1.27], [3.58, 3.43, 1.74], [3.58, 3.43, 23.51], [3.58, 1.01, 23.97], [1.79, 4.93, 24.11], [3.58, 8.95, 0.0], [5.36, 12.72, 0.0], [3.58, 11.37, 1.13], [5.36, 7.45, 1.27], [5.36, 9.88, 1.74], [5.36, 9.88, 23.51], [5.36, 7.45, 23.97], [3.58, 11.37, 24.11], [1.79, 12.39, 2.45], [-0.0, 8.44, 2.71], [0.0, 10.86, 3.43], [1.78, 6.94, 3.8], [1.78, 9.38, 4.28], [1.79, 11.86, 4.88], [-0.01, 7.9, 5.24], [0.0, 10.36, 5.84], [-1.8, 6.39, 6.31], [1.78, 8.88, 6.75], [1.78, 11.33, 7.38], [-0.01, 7.37, 7.71], [-0.02, 9.85, 8.33], [-0.04, 12.31, 8.75], [1.77, 8.38, 9.15], [1.7, 10.74, 9.96], [0.06, 6.81, 10.11], [-0.2, 9.41, 11.0], [-0.05, 11.88, 11.34], [1.7, 7.98, 11.47], [0.02, 6.5, 12.6], [1.72, 10.36, 12.64], [1.72, 8.02, 13.75], [0.02, 12.0, 13.98], [-0.0, 9.54, 14.46], [-0.01, 6.96, 15.08], [1.81, 10.93, 15.36], [1.78, 8.5, 16.07], [0.03, 12.44, 16.47], [0.01, 9.97, 16.94], [0.0, 7.48, 17.51], [1.81, 11.42, 17.9], [1.8, 8.96, 18.49], [-1.78, 6.47, 18.94], [0.01, 10.43, 19.4], [0.0, 7.97, 19.99], [1.8, 11.91, 20.37], [1.79, 9.43, 20.96], [1.79, 6.98, 21.43], [0.0, 10.89, 21.81], [0.0, 8.46, 22.53], [1.79, 12.41, 22.8], [3.57, 5.94, 2.44], [1.79, 1.99, 2.71], [1.78, 4.41, 3.43], [3.57, 0.49, 3.81], [3.57, 2.94, 4.27], [3.57, 5.41, 4.86], [1.78, 1.46, 5.24], [1.77, 3.91, 5.84], [-0.01, -0.05, 6.28], [3.57, 2.43, 6.73], [3.57, 4.88, 7.3], [1.78, 0.93, 7.71], [1.79, 3.41, 8.31], [1.8, 5.86, 8.75], [3.57, 1.92, 9.12], [3.57, 4.43, 9.79], [1.71, 0.34, 10.11], [1.85, 2.95, 10.86], [1.84, 5.44, 11.33], [3.57, 1.11, 11.34], [1.77, 0.05, 12.62], [3.66, 4.34, 12.82], [3.64, 1.51, 13.69], [1.8, 5.54, 13.95], [1.86, 3.08, 14.36], [1.83, 0.54, 15.07], [3.59, 4.53, 15.43], [3.6, 2.05, 16.04], [1.78, 5.98, 16.47], [1.8, 3.51, 16.91], [1.81, 1.03, 17.51], [3.58, 4.99, 17.92], [3.58, 2.52, 18.48], [0.01, 0.03, 18.95], [1.79, 3.98, 19.39], [1.8, 1.52, 19.99], [3.58, 5.47, 20.37], [3.58, 2.98, 20.96], [3.58, 0.53, 21.43], [1.79, 4.44, 21.8], [1.79, 2.02, 22.53], [3.58, 5.96, 22.8], [5.36, 12.39, 2.45], [3.57, 8.44, 2.71], [3.57, 10.86, 3.44], [5.36, 6.94, 3.8], [5.36, 9.38, 4.28], [5.35, 11.86, 4.88], [3.57, 7.91, 5.24], [3.57, 10.36, 5.86], [1.78, 6.4, 6.28], [5.35, 8.88, 6.75], [5.35, 11.33, 7.36], [3.57, 7.39, 7.71], [3.56, 9.86, 8.35], [3.56, 12.29, 8.84], [5.37, 8.39, 9.16], [5.4, 10.78, 9.91], [3.56, 6.9, 10.16], [3.58, 9.33, 10.87], [3.56, 11.66, 11.35], [5.41, 7.93, 11.48], [3.57, 6.8, 12.63], [5.37, 10.36, 12.63], [5.42, 8.04, 13.75], [3.58, 11.88, 13.9], [3.57, 9.46, 14.34], [3.57, 7.01, 15.08], [5.38, 10.9, 15.32], [5.39, 8.49, 16.06], [3.59, 12.4, 16.44], [3.59, 9.95, 16.9], [3.58, 7.48, 17.51], [5.37, 11.42, 17.88], [5.38, 8.96, 18.48], [1.79, 6.48, 18.95], [3.58, 10.42, 19.39], [3.58, 7.96, 19.99], [5.37, 11.91, 20.36], [5.37, 9.42, 20.96], [5.37, 6.97, 21.44], [3.58, 10.89, 21.8], [3.58, 8.46, 22.53], [5.36, 12.41, 22.8], [3.16, 2.67, 12.24]]}, "run_times": ["search for forms and paths on the learned potential PET-MAD, 11 runs (108 to 151 atoms): 2 to 440 s each on 8 vCPUs (AMD EPYC, Intel Xeon).", "search for forms and paths on the learned potential PET-MAD (151 atoms): 2,348 s on 16 vCPUs (AMD EPYC).", "force constants on the learned potential PET-MAD, from which DFT's optimiser starts, 7 runs (150 to 151 atoms): 43 to 189 s each on 8 vCPUs (AMD EPYC, Intel Xeon).", "r²SCAN relaxations of forms, paths and saddles in the DFT code, 8 runs (150 to 151 atoms): 11 to 80 s each on one H100.", "r²SCAN single point, with a search for lower electronic states, in the DFT code, 17 runs (108 to 151 atoms): 39 to 77 s each on one H100.", "PBEsol stresses of the perfect crystal, for its lattice, in the DFT code (1 atoms): 4 s on 16 vCPUs (AMD EPYC).", "PBEsol single point, with a search for lower electronic states, in the DFT code, 10 runs (108 to 151 atoms): 23 to 34 s each on one H100.", "RPBE stresses of the perfect crystal, for its lattice, in the DFT code (1 atoms): 5 s on 16 vCPUs (AMD EPYC).", "RPBE single point, with a search for lower electronic states, in the DFT code, 10 runs (108 to 151 atoms): 25 to 32 s each on one H100.", "r²SCAN single point, with a search for lower electronic states, in the DFT code, 2 runs (108 to 150 atoms): 481 to 989 s each on 16 vCPUs (AMD EPYC).", "r²SCAN relaxations of forms, paths and saddles in the DFT code, 5 runs (108 to 109 atoms): 190 to 2,265 s each on 8 vCPUs (AMD EPYC 9755)."]}